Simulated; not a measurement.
{"property": "how strain changes a point defect's energies", "host": "germanium", "formula": "Ge", "defect": "As on a site of Ge paired with Ga on a site of Ge", "symbol": "As_Ge–Ga_Ge", "method": "Plane-wave PAW DFT, in a supercell of 256 sites with one k-point away from Γ, Gaussian smearing of 0.01 eV and no symmetry, at 0 K and without vibrations, dispersion or spin–orbit coupling. Each charge starts from its own lowest site, structure and spin, which a search of many sites, rebonded shapes and random moves had found in r²SCAN and HSE06, without strain and with an older build. HSE06 relaxed the atoms to 0.005 eV/Å without strain, and to 0.01 at each strain of the series. DD-r²SCAN and r²SCAN each moved the atoms again, without strain. Each method has its own lattice and elastic constants, and its cutoff's middle is 390 eV in HSE06, 450 eV in DD-r²SCAN and 450 eV in r²SCAN. DD-r²SCAN is a dielectric-dependent global hybrid on r²SCAN, whose 5.8% of exact exchange is the inverse of r²SCAN's optical permittivity. Each relaxed cell was searched for lower electronic states. A strained one starts from the unstrained structure and magnetic order, so another form may come lower under strain. Dipoles come from the stress less the perfect supercell's, averaged over the defect's own symmetry.", "known_error": "Against measurements, and as a share of their mean size, HSE06 missed the volumes of 12 dopants in Si, Ge, GaAs and diamond by 20% on average, the pressure shifts of 16 levels in Si, Ge, GaAs and InP by 19%, and the traceless dipoles of 6 defects in Si and diamond by 26%, with every clear sign right. Most of those levels' shifts are largely the band's own. No other host was checked, and so no oxide or nitride.", "definitions": "Strain and stress are positive in tension. The conventional cell's a lies along x and its b in the plane of x and y, and tensors are listed as xx, yy, zz, yz, xz and xy. The elastic dipole is minus the formation energy's slope in the strain, with the atoms' chemical potentials fixed. The relaxation volume is that energy's slope in the pressure, where 1 Å³ is 6.24 meV/GPa. It's the crystal's change of volume at a fixed number of sites. An atom's listed neighbours are only its nearest, and may leave out bonds that are over about a tenth longer. Germanium's gap and conduction edge are taken at L, as in the real crystal, though a method can put Γ lower. Under biaxial strain the crystal is a film on the named plane with a free face, and under uniaxial stress a bar along the named direction with free sides, both by linear elasticity. Slopes are for the printed orientation under each equivalent plane or direction. The series takes at each sign the one that lowers the energy most, as if the defect could turn.", "notes": ["In this host relaxation volumes, and the slopes that follow from them, depend on the supercell's size. In r²SCAN a larger supercell changed 9 of 13 tested states' relaxation volumes in this host by 12 to 36%."], "host_crystal": {"space_group": "Fd-3m", "a_b_c_Å": {"HSE06": [5.686, 5.686, 5.686], "DD-r²SCAN": [5.667, 5.667, 5.667], "r²SCAN": [5.676, 5.676, 5.676]}, "volume_per_atom_Å3": {"HSE06": 22.98, "DD-r²SCAN": 22.75, "r²SCAN": 22.86}, "bulk_modulus_GPa": {"HSE06": 72, "DD-r²SCAN": 74, "r²SCAN": 72}, "elastic_constants_in_HSE06_GPa": {"C11": 128, "C12": 44, "C44": 68}, "band_gap_eV": {"HSE06": 0.74, "DD-r²SCAN": 0.67, "r²SCAN": 0.43}, "gap_under_pressure_meV_per_GPa": {"HSE06": 50.6, "DD-r²SCAN": 48.3, "r²SCAN": 46.5}}, "states": [{"charge": 0, "net_spin_μB": 0, "structure_in_HSE06": {"point_group_within_0.04_Å": "3m", "in_words": "One Ga has 3 Ge at 2.44 Å and 1 As at 2.51 Å, and lies on a site of Ge, which in the perfect crystal has 4 neighbours at a mean 2.46 Å. One As has 3 Ge at 2.49 Å and 1 Ga at 2.51 Å, and lies on a site of Ge, which in the perfect crystal has 4 neighbours at a mean 2.46 Å.", "nearest_atoms_Å": ["Ga 0.72 0.72 0.72", "As -0.72 -0.72 -0.72", "Ge 2.11 -0.73 2.11", "Ge -0.73 2.11 2.11", "Ge 2.11 2.11 -0.73", "Ge 0.70 -2.16 -2.17", "Ge -2.16 0.70 -2.16", "Ge -2.17 -2.16 0.70"]}, "Bader_charges_and_volumes_in_HSE06": "Ga +0.49 e and 18.6 Å³; As -0.56 e and 27.4 Å³", "elastic_dipole_eV": {"HSE06": [0.7, 0.7, 0.7, -0.1, -0.1, -0.1], "DD-r²SCAN": [0.6, 0.6, 0.6, -0.1, -0.1, -0.1], "r²SCAN": [0.6, 0.6, 0.6, -0.1, -0.1, -0.1]}, "relaxation_volume_Å3": {"HSE06": 1.5, "DD-r²SCAN": 1.4, "r²SCAN": 1.3}, "slopes_of_the_formation_energy": {"meV_per_%_of_biaxial_strain": {"(0 0 1), (0 1 0), (1 0 0)": {"HSE06": -9, "DD-r²SCAN": -8, "r²SCAN": -8}}, "meV_per_%_of_strain_under_uniaxial_stress": {"[1 1 0], [0 1 1], [1 0 1]": {"HSE06": -4, "DD-r²SCAN": -3, "r²SCAN": -3}, "[1 -1 0], [1 0 -1], [0 1 -1]": {"HSE06": -5, "DD-r²SCAN": -5, "r²SCAN": -5}}}}], "agreement_of_the_methods": "Each of the defect's volumes and slopes has 3 methods. Of the 2 that aren't close to zero, they agree on every sign, and their range is a median 9% of the largest size.", "series_in_HSE06": {"hydrostatic_pressure": {"volume_change_%": [-1.5, 0.0, 1.5], "pressure_GPa": [1.13, 0.0, -1.04], "band_gap_eV": [0.796, 0.74, 0.686], "charge_0": {"change_in_formation_energy_meV": [10, 0, -10], "mean_distance_from_Ga_to_its_3_nearest_Ge_Å": [2.429, 2.441, 2.453], "mean_distance_from_As_to_its_3_nearest_Ge_Å": [2.474, 2.486, 2.498]}}, "biaxial_strain_on_(0 0 1)_unless_another_is_named": {"strain_%": [-2.0, -1.0, 0.0, 1.0, 2.0], "stress_GPa": [-3.05, -1.47, 0.0, 1.36, 2.62], "volume_change_per_unit_strain": 1.3, "band_gap_eV": [0.715, 0.735, 0.74, 0.598, 0.45], "charge_0": {"change_in_formation_energy_meV": [13, 8, 0, -10, -21], "mean_distance_from_Ga_to_its_3_nearest_Ge_Å": [2.42, 2.43, 2.441, 2.451, 2.462], "mean_distance_from_As_to_its_3_nearest_Ge_Å": [2.465, 2.475, 2.486, 2.497, 2.508]}}, "uniaxial_stress_along_[1 1 0]_unless_another_is_named": {"strain_%": [-1.0, 0.0, 1.0], "stress_GPa": [-1.42, 0.0, 1.35], "volume_change_per_unit_strain": 0.64, "band_gap_eV": [0.639, 0.74, 0.616], "charge_0": {"direction": ["[1 1 0]", null, "[1 -1 0]"], "change_in_formation_energy_meV": [3, 0, -5], "mean_distance_from_Ga_to_its_3_nearest_Ge_Å": [2.437, 2.441, 2.448], "mean_distance_from_As_to_its_3_nearest_Ge_Å": [2.482, 2.486, 2.493]}}}, "run_times": ["HSE06 relaxation and search for lower states of the perfect supercell, in the DFT code (256 atoms): 84 s on one H200.", "HSE06 relaxation and search for lower states, in the DFT code (256 atoms): 95 s on one H100.", "HSE06 relaxations and searches for lower states under strain of the perfect supercell, in the DFT code, 4 runs (256 atoms): 146 to 266 s each on one H200.", "HSE06 relaxations and searches for lower states under strain, in the DFT code (256 atoms): 632 s on one H100.", "DD-r²SCAN relaxation and search for lower states of the perfect supercell, in the DFT code (256 atoms): 108 s on one H200.", "DD-r²SCAN relaxation and search for lower states, in the DFT code (256 atoms): 105 s on one H100.", "r²SCAN relaxation and search for lower states of the perfect supercell, in the DFT code (256 atoms): 252 s on 32 vCPUs (AMD EPYC).", "r²SCAN relaxation and search for lower states, in the DFT code (256 atoms): 490 s on 32 vCPUs (AMD EPYC 9755)."]}